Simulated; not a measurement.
{"material": "Fm-3m Rb₂O(100) on P2/c ScTaO₄(11-1)", "family": "junctions of semiconductors and insulators", "design": {"substrate": "ScTaO4", "film": "Rb2O", "fit": 1}, "method": "One abrupt interface between two stoichiometric slabs in vacuum, at 0 K, with the film strained to the substrate. Indices are on the axes of each space group's standard setting. Each crystal was relaxed beforehand in r²SCAN+rVV10 in VASP. The learned potential PET-MAD ranked its faces and endings, and with D3 chose the arrangement, and but for magnetic metals and some other magnets set the film's thinning and inner displacements and each slab's far face, which DFT holds as they are. r²SCAN+rVV10 in our DFT code (PAW, 480 eV, dipole correction) relaxed up to 6 Å on each side of the interface, and the same atoms of each slab alone, for up to three pairs of endings. The values are those of the pair with the highest work of separation less the cost of its two cuts, which is the potential's less what the bare slabs gain in DFT. Band edges are those of the unstrained bulk crystals in HSE06, plus any spin–orbit shift from r²SCAN in VASP, lined up by the atoms' potentials in each slab's middle, and followed to the interface along any field there.", "check_against_measurements": {"summary": "The valence offsets were compared with published measurements on 103 pairs, whatever face was measured, and the conduction offsets on 40, many of them derived from measured gaps. They were 0.91 and 0.93 eV off (root mean square). Half of the valence offsets were within 0.38 eV, but 19 missed by over 1 eV, and the worst by 3.9 eV. Sorted afterwards, those with a face that is said to be made neutral by a partly filled plane, or with a warning of a field, did no better than predicting no change, and those with a gap of over 6 eV were about 1.2 eV off. The work and the dipole are unchecked. About a fifth of the library was added after this comparison: most of its magnets, ordered alloys and semimetals, every crystal of over 24 atoms, and those with Pr, Nd or a noble gas.", "properties": {"valence offset": {"bar": "missed, with a mean error in a change of 0.92 eV, against a bar of 0.35 and 1.76 for predicting no change", "least_change_taken_as_resolved": "0.95 eV"}, "conduction offset": {"bar": "missed, with a mean error in a change of 0.70 eV, against a bar of 0.35 and 1.42 for predicting no change", "least_change_taken_as_resolved": "0.95 eV"}}}, "known_limit": "Our DFT code often warns that a k-mesh, which is shifted off Γ, lacks the crystal's symmetry. For 107 bulk crystals with that warning, the HSE06 gaps were within 0.1 eV of VASP's. Its effect on the slabs is untested.", "warnings": ["Nothing tests how far the two crystals would react in time, or whether this interface could be grown. Other faces, endings or oxygen contents can give very different values."], "caution": "Some of these results are doubtful; see the notes after them.", "substrate": {"formula": "ScTaO4", "space_group": "P2/c", "lattice_lengths_A": [4.803, 5.675, 5.108], "face": "(11-1)", "cells_in_the_ending": 1, "outer_planes_before_relaxing": "O₂, O at 0.4 Å, ScTaO₂ at 1.1 Å, ScTa at 1.4 Å", "on_the_relaxed_bare_face": "each element's outermost atom lies at a depth of 0.0 Å for O, 0.8 Å for Sc and 1.0 Å for Ta", "hse06_gap_eV": 5.79, "r2scan_rvv10_gap_without_spin_orbit_coupling_eV": 4.66, "spin_orbit_coupling_included": true, "bare_ionisation_energy_eV": 8.51, "bare_electron_affinity_eV": 2.72}, "film": {"formula": "Rb2O", "space_group": "Fm-3m", "lattice_lengths_A": [6.706, 6.706, 6.706], "face": "(100)", "cells_in_the_ending": 1, "outer_planes_before_relaxing": "Rb, O at 1.7 Å (the cut goes through a plane of Rb₂, and leaves it partly filled, with Rb)", "on_the_relaxed_bare_face": "each element's outermost atom lies at a depth of 0.0 Å for Rb and 1.6 Å for O", "note": "The lattice lengths are the unstrained crystal's, and the bare levels the strained film's.", "hse06_gap_eV": 2.75, "r2scan_rvv10_gap_without_spin_orbit_coupling_eV": 1.77, "spin_orbit_coupling_included": true, "bare_ionisation_energy_eV": 2.21, "bare_electron_affinity_eV": -0.54}, "fit": "4 cells of Rb₂O(100) on 2 of ScTaO₄(11-1), with [001] along [101], in 92.6 Å² and 216 atoms; the film is strained by +3.9% and −0.9% in the plane and −0.2% along its normal", "values": {"valence_offset_eV": 4.73, "conduction_offset_eV": 1.69, "work_of_separation_J_per_m2": 0.34, "shortest_distance_across_A": 2.96, "interface_dipole_eV": -1.56, "alignment": "staggered (type II), with the lower conduction edge in ScTaO₄ and the higher valence edge in Rb₂O"}, "standard_errors": {}, "definitions": {"valence_offset_eV": "The film's valence edge less the substrate's.", "conduction_offset_eV": "The film's conduction edge less the substrate's.", "work_of_separation_J_per_m2": "The energy to part the interface into two relaxed slabs, with the film still strained.", "shortest_distance_across_A": "The shortest distance between an atom of the substrate and one of the film.", "interface_dipole_eV": "How far joining raises the film's levels against the substrate's, from where a common vacuum level puts them."}, "search": ["the learned potential PET-MAD, with D3's dispersion, relaxed 32 placings, and has a work of separation of 0.61 J/m² for this one", "ScTaO₄ ends, before relaxing and in one cell of its face, in O₂, O at 0.4 Å, ScTaO₂ at 1.1 Å, ScTa at 1.4 Å", "Rb₂O ends, before relaxing and in one cell of its face, in Rb, O at 1.7 Å (the cut goes through a plane of Rb₂, and leaves it partly filled, with Rb)"], "other_endings": [], "bonding": "shortest distance across 2.96 Å (Rb–O, the film's atom first); contacts within 1.17 times their covalent radii and 0.7 Å of both atoms' shortest: Rb–O 9.7 per nm² at 2.96–3.32 Å, Rb–Ta 1.1 per nm² at 3.76 Å, Rb–Sc 2.2 per nm² at 3.80–3.91 Å", "structure": {"cell_A": [[6.922, 0.0, 0.0], [-0.437, 13.381, 0.0], [0.0, 0.0, 53.76]], "symbols": "O O O Sc Ta O O Ta Sc O O O O O O Sc Ta O O Sc Ta O O O O O O Sc Ta O O Ta Sc O O O O O O Sc Ta O O Ta Sc O O O O O O Sc Ta O O Ta Sc O O O O O O Sc Ta O O Sc Ta O O O O O O Sc Ta O O Ta Sc O O O O O O Sc Ta O O Sc Ta O O O O O O Sc Ta O O Ta Sc O O O O O O Sc Ta O O Ta Sc O O O O O O Sc Ta O O Ta Sc O O O O O O Sc Ta O O Sc Ta O O O Rb O Rb Rb O Rb Rb O Rb Rb O Rb Rb O Rb Rb O Rb Rb O Rb Rb O Rb Rb O Rb Rb O Rb Rb O Rb Rb O Rb Rb O Rb Rb O Rb Rb O Rb Rb O Rb Rb O Rb Rb O Rb Rb O Rb Rb O Rb Rb O Rb Rb O Rb Rb O Rb Rb O Rb", "substrate_atoms": 144, "positions_from_the_learned_potential_A": [[1.94, 0.58, 7.33], [4.62, 0.7, 7.44], [0.04, 2.72, 7.56], [5.05, 2.59, 8.17], [6.66, 6.24, 8.29], [3.0, 3.19, 8.11], [5.25, 4.78, 8.2], [1.48, 2.02, 8.44], [3.28, 5.26, 8.67], [1.19, 5.18, 9.05], [0.15, 0.53, 9.34], [2.95, 0.7, 9.67], [5.25, 2.5, 10.2], [1.09, 2.63, 10.37], [3.42, 4.62, 10.6], [1.35, 4.53, 11.1], [6.7, 1.19, 11.13], [6.25, 5.05, 11.27], [4.82, 13.38, 11.45], [3.24, 0.51, 11.67], [4.85, 3.84, 11.6], [1.18, 0.4, 12.12], [3.42, 2.44, 12.35], [6.21, 2.55, 12.54], [1.59, 4.38, 13.21], [4.37, 4.51, 13.41], [6.63, 6.53, 13.64], [4.6, 6.43, 14.16], [2.98, 3.08, 14.16], [6.25, 0.24, 14.29], [1.55, 1.88, 14.46], [1.14, 5.73, 14.59], [6.44, 2.38, 14.6], [4.41, 2.28, 15.11], [6.67, 4.31, 15.35], [2.53, 4.43, 15.54], [4.83, 6.26, 16.22], [0.69, 6.38, 16.41], [6.63, 1.71, 16.65], [4.6, 1.61, 17.16], [6.22, 4.96, 17.16], [2.57, 2.12, 17.3], [4.79, 3.76, 17.46], [1.14, 0.92, 17.6], [2.76, 4.26, 17.6], [0.73, 4.16, 18.11], [2.99, 6.18, 18.35], [5.77, 6.3, 18.55], [4.82, 1.44, 19.26], [0.69, 1.55, 19.44], [2.93, 3.6, 19.68], [0.87, 3.49, 20.07], [6.18, 0.16, 20.13], [5.78, 4.02, 20.34], [1.1, 5.63, 20.52], [4.34, 2.81, 20.64], [6.01, 6.18, 20.61], [3.95, 6.08, 21.15], [3.03, 1.35, 21.44], [5.79, 1.5, 21.57], [1.17, 3.25, 22.1], [3.95, 3.46, 22.46], [6.16, 5.5, 22.75], [4.07, 5.45, 23.03], [2.63, 1.97, 23.32], [2.08, 5.88, 23.59], [1.11, 0.8, 23.7], [5.97, 1.4, 23.56], [0.68, 4.43, 23.44], [4.07, 1.31, 24.27], [6.41, 3.29, 24.36], [2.15, 3.38, 24.48], [5.18, 7.27, 7.33], [0.94, 7.39, 7.44], [3.29, 9.41, 7.56], [1.37, 9.28, 8.17], [2.98, 12.93, 8.29], [6.24, 9.89, 8.11], [1.57, 11.47, 8.2], [4.73, 8.72, 8.44], [6.53, 11.95, 8.67], [4.43, 11.87, 9.05], [3.4, 7.22, 9.34], [6.19, 7.39, 9.67], [1.57, 9.19, 10.2], [4.33, 9.32, 10.37], [-0.26, 11.31, 10.6], [4.59, 11.22, 11.1], [3.02, 7.89, 11.13], [2.57, 11.74, 11.27], [1.58, 6.68, 11.45], [6.48, 7.2, 11.67], [1.17, 10.53, 11.6], [4.42, 7.09, 12.12], [-0.26, 9.13, 12.35], [2.53, 9.24, 12.54], [4.83, 11.07, 13.21], [0.69, 11.2, 13.41], [2.95, 13.22, 13.64], [0.92, 13.12, 14.16], [6.22, 9.77, 14.16], [2.57, 6.93, 14.29], [4.79, 8.57, 14.46], [4.38, 12.42, 14.59], [2.76, 9.07, 14.6], [0.73, 8.98, 15.11], [2.99, 11.0, 15.35], [5.77, 11.12, 15.54], [1.15, 12.95, 16.22], [3.93, 13.07, 16.41], [2.95, 8.4, 16.65], [0.92, 8.31, 17.16], [2.54, 11.65, 17.16], [5.81, 8.81, 17.3], [1.11, 10.45, 17.46], [4.38, 7.61, 17.6], [6.0, 10.95, 17.6], [3.97, 10.85, 18.11], [6.23, 12.87, 18.35], [2.09, 13.0, 18.55], [1.14, 8.13, 19.26], [3.93, 8.24, 19.44], [6.17, 10.29, 19.68], [4.11, 10.17, 20.08], [2.5, 6.85, 20.12], [2.1, 10.71, 20.34], [4.35, 12.32, 20.51], [0.66, 9.5, 20.64], [2.34, 12.86, 20.61], [0.27, 12.77, 21.15], [6.27, 8.05, 21.44], [2.12, 8.19, 21.56], [4.41, 9.97, 22.13], [0.28, 10.14, 22.47], [2.5, 12.2, 22.76], [0.4, 12.13, 23.02], [5.88, 8.65, 23.33], [5.35, 12.58, 23.6], [4.34, 7.49, 23.67], [2.31, 8.12, 23.54], [3.93, 11.13, 23.49], [0.4, 7.99, 24.26], [2.72, 9.99, 24.38], [5.41, 10.07, 24.49], [3.7, 0.92, 46.43], [5.03, 12.64, 44.98], [3.36, 10.96, 43.61], [3.69, 0.92, 43.14], [1.59, 12.62, 41.6], [3.71, 0.91, 39.96], [3.38, 10.94, 39.96], [5.06, 12.62, 38.29], [3.38, 10.94, 36.62], [3.71, 0.91, 36.62], [1.6, 12.62, 34.94], [3.71, 0.91, 33.27], [3.38, 10.94, 33.27], [5.11, 12.5, 31.76], [2.74, 9.82, 29.41], [3.79, 13.2, 29.39], [1.25, 11.83, 28.5], [0.55, 9.96, 26.59], [3.49, 7.61, 46.43], [5.25, 5.95, 44.98], [3.58, 4.27, 43.61], [3.47, 7.61, 43.14], [1.81, 5.93, 41.6], [3.49, 7.6, 39.96], [3.6, 4.25, 39.96], [5.28, 5.93, 38.29], [3.6, 4.25, 36.62], [3.49, 7.6, 36.62], [1.82, 5.93, 34.94], [3.49, 7.6, 33.27], [3.6, 4.25, 33.27], [5.42, 5.81, 31.74], [4.33, 3.34, 30.23], [5.04, 6.63, 29.18], [3.02, 4.86, 28.43], [4.4, 3.16, 26.72], [0.13, 4.27, 46.43], [1.9, 2.6, 44.98], [0.23, 0.92, 43.61], [0.12, 4.27, 43.14], [5.38, 2.58, 41.6], [0.14, 4.25, 39.96], [0.25, 0.91, 39.96], [1.93, 2.58, 38.29], [0.25, 0.91, 36.62], [0.14, 4.25, 36.62], [5.39, 2.58, 34.94], [0.14, 4.25, 33.27], [0.25, 0.91, 33.27], [1.99, 2.51, 31.81], [0.65, 0.23, 30.22], [0.87, 3.5, 29.47], [5.97, 1.71, 28.41], [0.75, 0.39, 26.86], [-0.08, 10.96, 46.43], [1.68, 9.3, 44.98], [0.01, 7.61, 43.61], [-0.1, 10.96, 43.14], [5.16, 9.27, 41.6], [-0.08, 10.94, 39.96], [0.03, 7.6, 39.96], [1.71, 9.27, 38.29], [0.03, 7.6, 36.62], [-0.08, 10.94, 36.62], [5.17, 9.27, 34.94], [-0.08, 10.94, 33.27], [0.03, 7.6, 33.27], [1.74, 9.19, 31.83], [1.53, 6.69, 30.4], [6.55, 10.1, 30.04], [0.52, 8.05, 28.42], [1.52, 6.2, 26.76]], "relaxed_positions_A": [[1.94, 0.58, 7.33], [4.62, 0.7, 7.44], [0.04, 2.72, 7.56], [5.05, 2.59, 8.17], [6.66, 6.24, 8.29], [3.0, 3.19, 8.11], [5.25, 4.78, 8.2], [1.48, 2.02, 8.44], [3.28, 5.26, 8.67], [1.19, 5.18, 9.05], [0.15, 0.53, 9.34], [2.95, 0.7, 9.67], [5.25, 2.5, 10.2], [1.09, 2.63, 10.37], [3.42, 4.62, 10.6], [1.35, 4.53, 11.1], [6.7, 1.19, 11.13], [6.25, 5.05, 11.27], [4.82, 13.38, 11.45], [3.24, 0.51, 11.67], [4.85, 3.84, 11.6], [1.18, 0.4, 12.12], [3.42, 2.44, 12.35], [6.21, 2.55, 12.54], [1.59, 4.38, 13.21], [4.37, 4.51, 13.41], [6.63, 6.53, 13.64], [4.6, 6.43, 14.16], [2.98, 3.08, 14.16], [6.25, 0.24, 14.29], [1.55, 1.88, 14.46], [1.14, 5.73, 14.59], [6.44, 2.38, 14.6], [4.41, 2.28, 15.11], [6.67, 4.31, 15.35], [2.53, 4.43, 15.54], [4.83, 6.26, 16.22], [0.69, 6.38, 16.41], [6.63, 1.71, 16.65], [4.6, 1.61, 17.16], [6.22, 4.96, 17.16], [2.57, 2.12, 17.3], [4.79, 3.76, 17.46], [1.14, 0.92, 17.6], [2.76, 4.26, 17.6], [0.73, 4.16, 18.11], [2.99, 6.18, 18.35], [5.77, 6.3, 18.55], [4.82, 1.45, 19.24], [0.69, 1.56, 19.42], [2.94, 3.59, 19.66], [0.88, 3.5, 20.09], [6.19, 0.17, 20.14], [5.78, 4.0, 20.33], [1.11, 5.63, 20.5], [4.34, 2.8, 20.64], [6.0, 6.15, 20.64], [3.94, 6.06, 21.16], [3.02, 1.35, 21.41], [5.78, 1.49, 21.58], [1.16, 3.28, 22.11], [3.94, 3.46, 22.45], [6.17, 5.49, 22.73], [4.08, 5.44, 23.08], [2.62, 1.98, 23.31], [2.1, 5.88, 23.6], [1.1, 0.8, 23.68], [5.96, 1.38, 23.59], [0.68, 4.43, 23.49], [4.04, 1.29, 24.23], [6.39, 3.29, 24.36], [2.14, 3.37, 24.49], [5.18, 7.27, 7.33], [0.94, 7.39, 7.44], [3.29, 9.41, 7.56], [1.37, 9.28, 8.17], [2.98, 12.93, 8.29], [6.24, 9.89, 8.11], [1.57, 11.47, 8.2], [4.73, 8.72, 8.44], [6.53, 11.95, 8.67], [4.43, 11.87, 9.05], [3.4, 7.22, 9.34], [6.19, 7.39, 9.67], [1.57, 9.19, 10.2], [4.33, 9.32, 10.37], [-0.26, 11.31, 10.6], [4.59, 11.22, 11.1], [3.02, 7.89, 11.13], [2.57, 11.74, 11.27], [1.58, 6.68, 11.45], [6.48, 7.2, 11.67], [1.17, 10.53, 11.6], [4.42, 7.09, 12.12], [-0.26, 9.13, 12.35], [2.53, 9.24, 12.54], [4.83, 11.07, 13.21], [0.69, 11.2, 13.41], [2.95, 13.22, 13.64], [0.92, 13.12, 14.16], [6.22, 9.77, 14.16], [2.57, 6.93, 14.29], [4.79, 8.57, 14.46], [4.38, 12.42, 14.59], [2.76, 9.07, 14.6], [0.73, 8.98, 15.11], [2.99, 11.0, 15.35], [5.77, 11.12, 15.54], [1.15, 12.95, 16.22], [3.93, 13.07, 16.41], [2.95, 8.4, 16.65], [0.92, 8.31, 17.16], [2.54, 11.65, 17.16], [5.81, 8.81, 17.3], [1.11, 10.45, 17.46], [4.38, 7.61, 17.6], [6.0, 10.95, 17.6], [3.97, 10.85, 18.11], [6.23, 12.87, 18.35], [2.09, 13.0, 18.55], [1.14, 8.14, 19.24], [3.94, 8.25, 19.42], [6.18, 10.29, 19.66], [4.12, 10.19, 20.1], [2.51, 6.86, 20.14], [2.1, 10.69, 20.33], [4.35, 12.32, 20.49], [0.66, 9.49, 20.63], [2.33, 12.84, 20.64], [0.26, 12.75, 21.16], [6.26, 8.05, 21.41], [2.11, 8.19, 21.57], [4.4, 9.99, 22.13], [0.26, 10.15, 22.44], [2.49, 12.18, 22.74], [0.4, 12.13, 23.07], [5.87, 8.66, 23.31], [5.35, 12.58, 23.61], [4.35, 7.5, 23.64], [2.31, 8.08, 23.57], [3.93, 11.13, 23.52], [0.38, 7.97, 24.22], [2.71, 9.97, 24.36], [5.4, 10.07, 24.49], [3.84, 0.78, 46.41], [5.16, 12.49, 44.96], [3.5, 10.81, 43.59], [3.82, 0.78, 43.12], [1.72, 12.47, 41.58], [3.84, 0.76, 39.94], [3.52, 10.8, 39.94], [5.19, 12.47, 38.27], [3.52, 10.8, 36.6], [3.84, 0.76, 36.6], [1.73, 12.47, 34.92], [3.84, 0.76, 33.25], [3.52, 10.8, 33.25], [5.22, 12.35, 31.7], [2.77, 9.81, 29.32], [3.7, 13.3, 29.51], [1.33, 11.91, 28.41], [0.56, 10.02, 26.58], [3.62, 7.47, 46.41], [5.38, 5.8, 44.96], [3.72, 4.12, 43.59], [3.6, 7.47, 43.12], [1.94, 5.78, 41.58], [3.63, 7.45, 39.94], [3.73, 4.11, 39.94], [5.41, 5.78, 38.27], [3.73, 4.11, 36.6], [3.63, 7.45, 36.6], [1.95, 5.78, 34.92], [3.63, 7.45, 33.25], [3.73, 4.11, 33.25], [5.59, 5.66, 31.64], [4.36, 3.41, 30.18], [5.01, 6.71, 29.21], [3.01, 4.95, 28.39], [4.36, 3.18, 26.73], [0.27, 4.12, 46.41], [2.03, 2.46, 44.96], [0.36, 0.77, 43.59], [0.25, 4.12, 43.12], [5.51, 2.44, 41.58], [0.27, 4.11, 39.94], [0.38, 0.76, 39.94], [2.06, 2.43, 38.27], [0.38, 0.76, 36.6], [0.27, 4.11, 36.6], [5.52, 2.43, 34.92], [0.27, 4.11, 33.25], [0.38, 0.76, 33.25], [2.12, 2.34, 31.71], [0.61, 0.24, 30.15], [0.88, 3.52, 29.58], [5.95, 1.78, 28.4], [0.78, 0.52, 26.85], [0.05, 10.81, 46.41], [1.81, 9.15, 44.96], [0.14, 7.46, 43.59], [0.03, 10.81, 43.12], [5.29, 9.13, 41.58], [0.06, 10.8, 39.94], [0.16, 7.45, 39.94], [1.84, 9.12, 38.27], [0.16, 7.45, 36.6], [0.06, 10.8, 36.6], [5.3, 9.12, 34.92], [0.06, 10.8, 33.25], [0.16, 7.45, 33.25], [1.82, 9.1, 31.76], [1.51, 6.72, 30.34], [6.6, 10.16, 30.04], [0.5, 8.1, 28.34], [1.32, 6.1, 26.79]], "largest_force_eV_per_A": 0.059}, "notes_on_the_results": {"warnings": ["The slab of Rb₂O carries a field, by which its levels are put 0.14 eV higher at the interface than in its middle. The values are less sure for that.", "Alone, the slab of Rb₂O has states deep in its gap, as a face that isn't fully reconstructed does. Its bare levels, the dipole and the work may therefore be far from a real surface's, and so may the line-up where the crystals hardly bond.", "The joined cell has rearranged, moving an atom of Rb in Rb₂O by 4.0 Å, and another search could end elsewhere.", "Alone, the slab of Rb₂O has rearranged, moving an atom of Rb by 3.4 Å, much as in the joined cell. Its bare levels are that slab's, and the work is measured against it."]}, "run_times": ["structure search with the learned potential PET-MAD and D3 (216 atoms): 952 s on 16 vCPUs (AMD EPYC).", "r²SCAN+rVV10 potentials and edges of a bulk crystal in our DFT code, 2 runs (3 to 12 atoms): 5 to 9 s each on 16 vCPUs (AMD EPYC, Intel Xeon).", "HSE06 band edges of a bulk crystal in our DFT code, 2 runs (3 to 12 atoms): 5 to 11 s each on 16 vCPUs (AMD EPYC).", "r²SCAN+rVV10 relaxation of a slab in our DFT code, 2 runs (144 to 216 atoms): 62 to 1,053 s each on 16 vCPUs (AMD EPYC).", "r²SCAN+rVV10 single point of a slab in our DFT code, 2 runs (72 to 216 atoms): 283 to 3,172 s each on 16 vCPUs (AMD EPYC).", "r²SCAN+rVV10 single point of a slab in our DFT code (144 atoms): 72 s on 16 vCPUs (AMD EPYC).", "r²SCAN+rVV10 relaxation of a slab in our DFT code (72 atoms): 231 s on 16 vCPUs (AMD EPYC)."]}